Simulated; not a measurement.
{"material": "P-31m CdAs₂O₆(10-10) on P4₂/mnm PbO₂(110)", "family": "junctions of semiconductors and insulators", "design": {"substrate": "PbO2", "film": "CdAs2O6", "fit": 1}, "method": "Our DFT code. r²SCAN+rVV10 with PAW at 480 eV and a dipole correction, on two stoichiometric slabs that meet at one interface, in vacuum. A metal's slab is about 12 Å thick, and another's about 18 to 22 Å, or less in the densest crystals. The learned potential PET-MAD, with D3, thins the strained film, relaxes each slab's far face, and searches the placings of a few stored endings. It moves a magnetic metal, and some other magnets, only as a whole, and those thin as a usual metal does. For up to three pairs of endings, DFT then relaxes up to 6 Å on each side of the interface, with the rest of the film rigid, and the same atoms of each slab alone. The values are those of the pair with the highest work of separation less the cost of its two cuts, which is the potential's less what the bare slabs gain in DFT. Band edges are the unstrained bulk crystals' in HSE06, plus spin–orbit shifts from r²SCAN in VASP where an element is as heavy as Cu (in a magnet, only with Se, Br, Te or I). They are lined up by the atoms' potentials in each slab's middle, and followed to the interface along any field there. Where a metal's carriers enter r²SCAN's own bands, they are read just behind the relaxed atoms. The crystals were relaxed once beforehand in VASP's r²SCAN+rVV10, and PET-MAD ranked their faces.", "check_against_measurements": {"summary": "The valence offsets were compared with published measurements on 103 pairs, whatever face was measured, and the conduction offsets on 40, many of them derived from measured gaps. They were 0.91 and 0.93 eV off (root mean square). Half of the valence offsets were within 0.38 eV, but 19 missed by over 1 eV, and the worst by 3.9 eV. Sorted afterwards, those with a face that is said to be made neutral by a partly filled plane, or with a warning of a field, did no better than predicting no change, and those with a gap of over 6 eV were about 1.2 eV off. The work and the dipole are unchecked. About a fifth of the library was added after this comparison: most of its magnets, ordered alloys and semimetals, every crystal of over 24 atoms, and those with Pr, Nd or a noble gas.", "properties": {"valence offset": {"bar": "missed, with a mean error in a change of 0.92 eV, against a bar of 0.35 and 1.76 for predicting no change", "least_change_taken_as_resolved": "0.95 eV"}, "conduction offset": {"bar": "missed, with a mean error in a change of 0.70 eV, against a bar of 0.35 and 1.42 for predicting no change", "least_change_taken_as_resolved": "0.95 eV"}}}, "no_result": "PbO₂ has no gap in HSE06 with spin–orbit coupling.", "run_times": ["r²SCAN+rVV10 potentials and edges of a bulk crystal in our DFT code, 2 runs (6 to 9 atoms): 6 to 19 s each on 16 vCPUs (AMD EPYC, Intel Xeon).", "HSE06 band edges of a bulk crystal in our DFT code, 2 runs (6 to 9 atoms): 9 to 12 s each on 16 vCPUs (AMD EPYC).", "structure search with the learned potential PET-MAD and D3 (174 atoms): 668 s on 16 vCPUs (AMD EPYC)."]}